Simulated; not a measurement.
{"formula": "Ac2P3N7", "space_group": "C2/c", "property": "band gap", "method": {"name": "HSE06, without phonons or spin–orbit coupling, but for the values that name the coupling", "program": "dft", "known_error": "In our tests on crystals other than halides to which it gave 4 to 6 eV, HSE06 missed 14 measured band gaps by 0.4 eV on average, nearly always too narrow, and 28 edges of absorption by as much, either way."}, "notes": ["HSE06's band edges were sought on its k-mesh, at points where the ground state's bands lie at or near their edges, and where its own levels pointed to a narrower gap. So a place that symmetry doesn't fix is usually taken from those bands, and is only rough.", "The change that spin–orbit coupling makes to the gap is from HSE06 made self-consistent with it.", "Coordinates of k are in the reciprocal axes of the conventional cell."], "values": {"band_gap_eV": 4.23, "gap_type": "indirect", "valence_top_at": "zone-boundary point k = (0, 1, 0)", "conduction_bottom_at": "near k = (0.02, 0, −0.36)", "least_direct_gap_eV": 4.44, "least_direct_gap_at": "near k = (0.09, 0, −0.31)", "band_gap_with_spin_orbit_eV": 4.22, "least_direct_gap_with_spin_orbit_eV": 4.44}, "structure": {"cell": {"a": 7.937, "b": 10.694, "c": 7.9, "beta": 110.74}, "sites": [["Ac", "8f", 0.2294, 0.0442, 0.478], ["P", "4e", 0, 0.745, 0.25], ["P", "8f", 0.1156, 0.271, 0.1335], ["N", "4e", 0, 0.3397, 0.25], ["N", "8f", 0.0308, 0.3427, 0.9306], ["N", "8f", 0.1085, 0.124, 0.1329], ["N", "8f", 0.1776, 0.1656, 0.7716]], "relaxed_in": "r²SCAN", "starting_structure": "a guess, made by putting other elements into another crystal's structure, and relaxing or resizing it with learned potentials"}, "ground_state": {"method": "r²SCAN", "program": "dft", "energy_above_hull_meV_per_atom": 0, "band_gap_eV": 3.45, "band_gap_with_spin_orbit_eV": 3.44, "magnetic_order": "none"}, "run_times": {"this_property": ["HSE06 single point with band energies, 2 runs (24 atoms): 23 s (18 k-points, bands at 4 k-points) and 37 s (3×3×3 k-mesh, bands at 11 k-points) on 32 vCPUs (Intel Xeon).", "HSE06+SOC single point with band energies (24 atoms, 18 k-points, bands at 4 k-points): 41 min on 32 vCPUs (Intel Xeon).", "Together these used 22 vCPU-hours."]}}